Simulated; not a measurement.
{"property": "how strain changes a point defect's energies", "host": "wurtzite AlN", "formula": "AlN", "defect": "Zn on a site of Al", "symbol": "Zn_Al", "method": "Plane-wave PAW DFT, in a supercell of 300 sites with one k-point at Γ, Gaussian smearing of 0.01 eV and no symmetry, at 0 K and without vibrations, dispersion or spin–orbit coupling. Each charge starts from its own lowest site, structure and spin, which a search of many sites, rebonded shapes and random moves had found in r²SCAN and HSE06, without strain and with an older build. HSE06 relaxed the atoms to 0.005 eV/Å without strain, and to 0.01 at each strain of the series. DD-r²SCAN and r²SCAN each moved the atoms again, without strain. Each method has its own lattice and elastic constants, and its cutoff's middle is 510 eV in HSE06, 570 eV in DD-r²SCAN and 570 eV in r²SCAN. DD-r²SCAN is a dielectric-dependent global hybrid on r²SCAN, whose 23.6% of exact exchange is the inverse of r²SCAN's optical permittivity. G₀W₀ gives only the slope of the host's gap, on r²SCAN's orbitals and lattice and among 6×6×2 k-points, and warned that its gap or screening isn't converged. Each relaxed cell was searched for lower electronic states, with an open shell's net spin held. A strained one starts from the unstrained structure and magnetic order, so another form may come lower under strain. Dipoles come from the stress less the perfect supercell's, averaged over the defect's own symmetry. Charged formation energies have Kumagai and Oba's correction, with r²SCAN's static permittivity and its slope in the strain. Their dipoles take the band edge's own slope, in place of the program's estimated offset.", "known_error": "Against measurements, and as a share of their mean size, HSE06 missed the volumes of 12 dopants in Si, Ge, GaAs and diamond by 20% on average, the pressure shifts of 16 levels in Si, Ge, GaAs and InP by 19%, and the traceless dipoles of 6 defects in Si and diamond by 26%, with every clear sign right. Most of those levels' shifts are largely the band's own. No other host was checked, and so no oxide or nitride.", "definitions": "Strain and stress are positive in tension. The conventional cell's a lies along x and its b in the plane of x and y, and tensors are listed as xx, yy, zz, yz, xz and xy. The elastic dipole is minus the formation energy's slope in the strain, with the atoms' chemical potentials fixed. The relaxation volume is that energy's slope in the pressure, where 1 Å³ is 6.24 meV/GPa. It's the crystal's change of volume at a fixed number of sites. An atom's listed neighbours are only its nearest, and may leave out bonds that are over about a tenth longer. A charged defect's values depend on where its electrons go, and have the Fermi level tied to the valence band's top unless they name the conduction band. Where a strain splits either edge, dipoles and slopes take its mean, while the series takes the highest valence state and the lowest conduction one. Under biaxial strain the crystal is a film on the named plane with a free face, and under uniaxial stress a bar along the named direction with free sides, both by linear elasticity. Slopes are for the printed orientation under each equivalent plane or direction. The series takes at each sign the one that lowers the energy most, as if the defect could turn. Each charge is oriented and turned by itself, so the difference of two charges' printed slopes needn't be a level's. The values hold only for the printed form and its copies under the host's symmetry. Any form on an unlike site or along an unlike bond (basal instead of along c, or the reverse) wasn't strained, though it can lie close in energy and have slopes of the other sign.", "notes": [], "host_crystal": {"space_group": "P6_3mc", "a_b_c_Å": {"HSE06": [3.105, 3.105, 4.968], "DD-r²SCAN": [3.094, 3.094, 4.951], "r²SCAN": [3.107, 3.107, 4.979]}, "volume_per_atom_Å3": {"HSE06": 10.37, "DD-r²SCAN": 10.26, "r²SCAN": 10.41}, "bulk_modulus_GPa": {"HSE06": 212, "DD-r²SCAN": 220, "r²SCAN": 210}, "elastic_constants_in_HSE06_GPa": {"C11": 406, "C12": 140, "C13": 110, "C33": 381, "C44": 123, "C66": 133}, "band_gap_eV": {"HSE06": 5.62, "DD-r²SCAN": 6.79, "r²SCAN": 4.91}, "gap_under_pressure_meV_per_GPa": {"HSE06": 43.7, "DD-r²SCAN": 43.8, "r²SCAN": 42.1, "G₀W₀": 47.5}, "dipole_to_add_per_unit_charge_for_the_conduction_band_in_HSE06_eV": [12.2, 12.2, 4.4, 0.0, 0.0, 0.0]}, "states": [{"charge": 1, "net_spin_μB": 2, "structure_in_HSE06": {"point_group_within_0.04_Å": "m", "in_words": "One Zn has 2 N at 1.92 Å and 2 N at 2.11 to 2.14 Å, and lies 0.15 Å from a site of Al, which in the perfect crystal has 4 neighbours at a mean 1.89 Å. The largest moments, in μB, are 0.49 on N, 0.49 on N, 0.15 on Zn and 0.15 on N.", "nearest_atoms_Å": ["Zn 0.00 0.00 0.00", "N 1.53 -1.03 -0.51", "N -0.13 1.84 -0.51", "N -1.77 -1.02 -0.54", "N -0.10 -0.06 2.13"]}, "Bader_charges_and_volumes_in_HSE06": "Zn +1.12 e and 10.2 Å³; the perfect host's Al +2.48 e and 3.7 Å³; the perfect host's N -2.48 e and 17.0 Å³", "elastic_dipole_eV": {"HSE06": [2.3, 5.2, 10.1, 0.2, 0.4, -2.5], "DD-r²SCAN": [2.7, 5.7, 10.8, 0.2, 0.3, -2.6], "r²SCAN": [1.4, 4.2, 8.2, 0.2, 0.3, -2.5]}, "relaxation_volume_Å3": {"HSE06": 4.7, "DD-r²SCAN": 4.9, "r²SCAN": 3.7}, "relaxation_volume_with_the_Fermi_level_at_the_conduction_band_Å3": {"HSE06": 11.6, "DD-r²SCAN": 11.9, "r²SCAN": 10.5}, "slopes_of_the_formation_energy": {"meV_per_%_of_biaxial_strain": {"(0 0 1)": {"HSE06": -17, "DD-r²SCAN": -23, "r²SCAN": -11}}, "meV_per_%_of_strain_under_uniaxial_stress": {"[1 0 0], [1 1 0]": {"HSE06": 13, "DD-r²SCAN": 11, "r²SCAN": 14}, "[0 1 0]": {"HSE06": -44, "DD-r²SCAN": -47, "r²SCAN": -40}}}}, {"charge": 0, "net_spin_μB": 1, "structure_in_HSE06": {"point_group_within_0.04_Å": "3m", "in_words": "One Zn has 3 N at 1.96 Å and 1 N at 2.21 Å, and lies on a site of Al, which in the perfect crystal has 4 neighbours at a mean 1.89 Å. The largest moments, in μB, are 0.53 on N.", "nearest_atoms_Å": ["Zn 0.00 0.00 0.00", "N -1.65 0.95 -0.46", "N 1.65 0.95 -0.46", "N 0.00 -1.91 -0.46", "N 0.00 0.00 2.21"]}, "Bader_charges_and_volumes_in_HSE06": "Zn +1.11 e and 10.1 Å³", "elastic_dipole_eV": {"HSE06": [7.3, 7.3, 2.5, 0.0, 0.0, 0.0], "DD-r²SCAN": [7.6, 7.6, 3.0, 0.0, 0.0, 0.0], "r²SCAN": [6.5, 6.5, 0.9, 0.0, 0.0, 0.0]}, "relaxation_volume_Å3": {"HSE06": 4.2, "DD-r²SCAN": 4.3, "r²SCAN": 3.4}, "slopes_of_the_formation_energy": {"meV_per_%_of_biaxial_strain": {"(0 0 1)": {"HSE06": -132, "DD-r²SCAN": -135, "r²SCAN": -126}}, "meV_per_%_of_strain_under_uniaxial_stress": {"[1 0 0], [1 1 0], [0 1 0]": {"HSE06": -47, "DD-r²SCAN": -48, "r²SCAN": -45}}}}, {"charge": -1, "net_spin_μB": 0, "structure_in_HSE06": {"point_group_within_0.1_Å": "3m", "in_words": "One Zn has 4 N at 2.02 to 2.03 Å, and lies on a site of Al, which in the perfect crystal has 4 neighbours at a mean 1.89 Å.", "nearest_atoms_Å": ["Zn 0.00 0.00 0.00", "N 1.66 -0.95 -0.64", "N -1.66 -0.95 -0.64", "N 0.00 1.91 -0.64", "N 0.00 0.00 2.03"]}, "Bader_charges_and_volumes_in_HSE06": "Zn +1.10 e and 10.0 Å³", "elastic_dipole_eV": {"HSE06": [9.0, 9.0, 0.0, 0.0, 0.0, 0.0], "DD-r²SCAN": [9.2, 9.2, -0.1, 0.0, 0.0, 0.0], "r²SCAN": [8.5, 8.5, -0.5, 0.0, 0.0, 0.0]}, "relaxation_volume_Å3": {"HSE06": 4.3, "DD-r²SCAN": 4.1, "r²SCAN": 3.9}, "relaxation_volume_with_the_Fermi_level_at_the_conduction_band_Å3": {"HSE06": -2.7, "DD-r²SCAN": -2.9, "r²SCAN": -2.8}, "slopes_of_the_formation_energy": {"meV_per_%_of_biaxial_strain": {"(0 0 1)": {"HSE06": -181, "DD-r²SCAN": -184, "r²SCAN": -173}}, "meV_per_%_of_strain_under_uniaxial_stress": {"[1 0 0], [1 1 0], [0 1 0]": {"HSE06": -64, "DD-r²SCAN": -66, "r²SCAN": -62}}}}], "levels": [{"transition": "(+1/0)", "notes": ["In r²SCAN it lies outside the gap."], "above_the_valence_band_eV": {"HSE06": 0.13, "DD-r²SCAN": 0.56, "r²SCAN": -0.1}, "growth_of_its_distance_from_the_valence_band_meV_per_GPa": {"HSE06": -3, "DD-r²SCAN": -4, "r²SCAN": -2}, "growth_of_its_distance_from_the_conduction_band_meV_per_GPa": {"HSE06": 47, "DD-r²SCAN": 48, "r²SCAN": 44}}, {"transition": "(0/-1)", "above_the_valence_band_eV": {"HSE06": 0.9, "DD-r²SCAN": 1.4, "r²SCAN": 0.57}, "growth_of_its_distance_from_the_valence_band_meV_per_GPa": {"HSE06": 1, "DD-r²SCAN": -1, "r²SCAN": 3}, "growth_of_its_distance_from_the_conduction_band_meV_per_GPa": {"HSE06": 43, "DD-r²SCAN": 45, "r²SCAN": 39}}], "agreement_of_the_methods": "Each of the defect's volumes and slopes has 3 methods. Of the 14 that aren't close to zero, they agree on every sign, and their range is a median 10% of the largest size. They differ on the order of the charges' volumes.", "series_in_HSE06": {"hydrostatic_pressure": {"volume_change_%": [-1.5, 0.0, 1.5], "pressure_GPa": [3.27, 0.0, -3.08], "band_gap_eV": [5.761, 5.623, 5.485], "charge_+1": {"change_in_formation_energy_meV": [92, 0, -93], "the_same_at_the_conduction_band_meV": [230, 0, -230], "mean_distance_from_Zn_to_its_4_nearest_N_Å": [2.005, 2.021, 2.039]}, "charge_0": {"change_in_formation_energy_meV": [82, 0, -84], "mean_distance_from_Zn_to_its_3_nearest_N_Å": [1.955, 1.964, 1.972]}, "charge_-1": {"change_in_formation_energy_meV": [83, 0, -83], "mean_distance_from_Zn_to_its_4_nearest_N_Å": [2.008, 2.02, 2.031]}, "(+1/0)_above_the_valence_band_eV": [0.119, 0.129, 0.138], "(0/-1)_above_the_valence_band_eV": [0.904, 0.903, 0.903]}, "biaxial_strain_on_(0 0 1)": {"strain_%": [-2.0, -1.0, 0.0, 1.0, 2.0], "stress_GPa": [-10.51, -5.05, 0.0, 4.65, 8.92], "volume_change_per_unit_strain": 1.42, "band_gap_eV": [6.014, 5.84, 5.623, 5.405, 5.189], "rise_of_the_valence_top_beyond_its_mean_slope_meV": [28, -2, 0, -4, -15], "charge_+1": {"change_in_formation_energy_meV": [40, 9, 0, -26, -68], "the_same_at_the_conduction_band_meV": [432, 226, 0, -243, -502], "mean_distance_from_Zn_to_its_4_nearest_N_Å": [1.994, 2.007, 2.021, 2.037, 2.053]}, "charge_0": {"change_in_formation_energy_meV": [266, 133, 0, -131, -261], "mean_distance_from_Zn_to_its_3_nearest_N_Å": [1.939, 1.951, 1.964, 1.977, 1.991]}, "charge_-1": {"change_in_formation_energy_meV": [325, 181, 0, -179, -353], "mean_distance_from_Zn_to_its_4_nearest_N_Å": [1.996, 2.008, 2.02, 2.032, 2.045]}, "(+1/0)_above_the_valence_band_eV": [0.354, 0.252, 0.129, 0.023, -0.064], "notes": ["At +2%, (+1/0) lies in the valence band, so the charge +1 isn't stable in the gap there, though the supercell holds it."], "(0/-1)_above_the_valence_band_eV": [0.962, 0.951, 0.903, 0.855, 0.81]}, "uniaxial_stress_along_[1 0 0]_unless_another_is_named": {"strain_%": [-1.0, 0.0, 1.0], "stress_GPa": [-3.53, 0.0, 3.35], "volume_change_per_unit_strain": 0.51, "band_gap_eV": [5.698, 5.623, 5.544], "charge_+1": {"direction": ["[1 0 0]", null, "[0 1 0]"], "change_in_formation_energy_meV": [-25, 0, -45], "the_same_at_the_conduction_band_meV": [51, 0, -123], "mean_distance_from_Zn_to_its_4_nearest_N_Å": [2.014, 2.021, 2.026]}, "charge_0": {"change_in_formation_energy_meV": [46, 0, -48], "mean_distance_from_Zn_to_its_3_nearest_N_Å": [1.959, 1.964, 1.968]}, "charge_-1": {"change_in_formation_energy_meV": [63, 0, -65], "mean_distance_from_Zn_to_its_4_nearest_N_Å": [2.016, 2.02, 2.024]}, "(+1/0)_above_the_valence_band_eV": [0.199, 0.129, 0.126], "(0/-1)_above_the_valence_band_eV": [0.92, 0.903, 0.885]}}, "run_times": ["HSE06 relaxation and search for lower states of the perfect supercell, in the DFT code (300 atoms): 30 s on one H100.", "HSE06 relaxation and search for lower states, in the DFT code, 3 runs (300 atoms): 39 to 41 s each on one H200.", "HSE06 relaxations and searches for lower states under strain of the perfect supercell, in the DFT code, 4 runs (300 atoms): 50 to 97 s each on one H200.", "HSE06 relaxations and searches for lower states under strain, in the DFT code, 3 runs (300 atoms): 177 to 215 s each on one H200.", "DD-r²SCAN relaxation and search for lower states of the perfect supercell, in the DFT code (300 atoms): 43 s on one H200.", "DD-r²SCAN relaxation and search for lower states, in the DFT code, 3 runs (300 atoms): 38 to 49 s each on one H200.", "r²SCAN relaxation and search for lower states of the perfect supercell, in the DFT code (300 atoms): 66 s on 16 vCPUs (AMD EPYC).", "r²SCAN relaxation and search for lower states, in the DFT code, 3 runs (300 atoms): 107 to 248 s each on 16 vCPUs (AMD EPYC)."]}